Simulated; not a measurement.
{"reaction": "Ni(Me-amd)2 + CH3 → Ni(CH3NC(CH2)NCH3)(Me-amd) + CH4", "what": "Abstraction in the gas: CH3 takes H from C.", "abbreviations": {"Me-amd": "N,N'-dimethylacetamidinate, C4H9N2"}, "about": "One reaction of two uncharged molecules in the gas. The first is a precursor for atomic layer or chemical vapour deposition, a fragment of one or the product of its earlier exchanges, and the other a co-reactant, etchant, by-product or radical that it may meet. Such reactions run where doses overlap, and are only analogues of those on a surface. The reaction was listed by rule, so the same pair may react faster in another way, and its molecules may never have been made. Each is taken as a monomer, though some, such as BH3 and many of Al's, dimerise. Formulas show which atoms are joined, and no multiple bonds.", "method": {"program": "PySCF 2.15.1, in Gaussian basis sets with density fitting. Elements beyond Kr have scalar-relativistic core potentials, and lighter ones no relativity.", "search": "The learned potential OrbMol-v2 searched each molecule's shapes, conformers and spins. It sought the path from random guesses with the bonds half made, and by drawing the free molecules together, and followed each saddle down on both sides. Isomers of one complex are taken to interconvert freely.", "structures": "The lowest few forms of each molecule and the lowest path's saddles were relaxed in ωB97X-D3(BJ), in def2-TZVP with def2-SVP on C and H. So were that path's intermediates, and the reactants' complex and the deepest one where the potential binds them by over 34 kJ/mol, in one whole spin. That functional also gave the harmonic vibrations (by finite differences), the dipoles, the Mayer bond orders and the Hirshfeld charges, whose free atoms are spherical, spin-restricted Hartree–Fock ones.", "energies": "Single points on those structures in def2-TZVPD, with no counterpoise correction. ωB97M-V is the main method, and each molecule has the spin that is lowest in it. Open shells are unrestricted, and so is a singlet saddle, pair's complex or molecule with a partly filled d shell, where ωB97X-D3(BJ) finds that lower. Those states were tested for stability only in that functional, from which the others start. The d⁰ molecules of Cr, Ru and Os were tested too, unless a doubt says otherwise, but are taken as open shells only where all four functionals prefer that by 8 kJ/mol or more, since exact exchange favours it. Other singlet molecules are restricted and untested. r²SCAN has no exact exchange, and usually puts barriers too low. Spin–orbit coupling is left out, but for the levels of free O, OH and halogen atoms, which are from separate first-order PBE0 runs in our DFT code.", "thermal_terms": "Ideal gases at 1 bar, of rigid rotors with unscaled harmonic vibrations, each in one conformer. The entropy of modes under about 100 cm⁻¹ is damped by Grimme's formula. All the methods share these terms.", "rates": "Transition-state theory from the free reactants over each saddle, with Eckart's tunnelling. That is in series with their meeting, as hard spheres 5 Å across, and with the products' parting, by detailed balance with such a meeting (or for a single product, with its falling apart at kT/h). They're forward rates, in the limit of high pressure, with any complex in a steady state. An error of 10 kJ/mol changes one eightfold at 300 °C. The shared entropies' error can be tenfold too, and isn't in the spread."}, "known_errors": ["Against measurements on small molecules, ωB97M-V missed three of our five marks. Its reaction enthalpies are off by 7 kJ/mol on average (8%) in 27 cases with no transition metal, which passed, and by 20 (24%) in 14 with one, which missed. Its 16 rates of abstraction are off threefold on average, which passed. Its 12 other rates are off twentyfold, and their changes between like cases by 106%, which missed. The worst are its only two of transition metals: Ti(NMe2)4 with NH3 is ten million times too slow, for no known reason, and Fe(CO)4 with H2, which changes spin, 20,000 times too fast. Its 20 activation energies are off by 7 kJ/mol (42%), which missed. In that order CCSD(T), which lacks that Ti case, is off by 6%, 16%, elevenfold, eightfold and 21%. Four more cases have no calculated rate. Nearly all the rates are of silanes and germanes, and none is of Mo, W, Ru, Rh or Ir, nor of an exchange between centres, a silylation, an addition to an oxo or a transfer of O.", "In 47 random cases with a rate, most of them small, a separate search from other random starts gave one over ten times higher in 1 (2%), by 300,000 times, and over ten times lower in 2.", "DFT refines only the potential's lowest saddle for a stage, unless that fails. "], "molecules": {"Ni(Me-amd)2": {"spin": "singlet", "other_spins_over_it_kJ_mol": {"triplet": {"ωB97M-V": 24.0, "PW6B95-D3(BJ)": 24.0, "PBE0-D3(BJ)": 18.0, "r²SCAN-D4": 35.5}}, "reacting_bonds": ["C–H 1.10 Å, order 0.94"], "charges_e": ["Ni +0.18", "C -0.10"], "dipole_D": 0.03, "symmetry_number": 2}, "CH3": {"spin": "doublet", "dipole_D": 0.0, "symmetry_number": 6}, "Ni(CH3NC(CH2)NCH3)(Me-amd)": {"spin": "doublet", "other_spins_over_it_kJ_mol": {"quartet": {"ωB97M-V": 16.7, "PW6B95-D3(BJ)": 17.4, "PBE0-D3(BJ)": 13.9, "r²SCAN-D4": 30.5}}, "charges_e": ["Ni +0.21"], "dipole_D": 2.37, "symmetry_number": 1}, "CH4": {"spin": "singlet", "reacting_bonds": ["C–H 1.10 Å, order 1.00"], "dipole_D": 0.0, "symmetry_number": 12}}, "reaction_enthalpy_at_298_K_kJ_mol": {"ωB97M-V": -31.1, "PW6B95-D3(BJ)": -41.6, "PBE0-D3(BJ)": -39.5, "r²SCAN-D4": -47.9, "range": "16.8 kJ/mol, 42% of their mean size", "signs": "agree"}, "of_which_zero_point_kJ_mol": 2.6, "reaction_entropy_at_298_K_J_mol_K": 3.6, "ωB97M-V_reaction_free_energy_at_1_bar_kJ_mol": {"100 °C": -32.5, "200 °C": -32.8, "300 °C": -33.2, "400 °C": -33.5}, "paths": [{"whole_spin": "doublet", "tries": 224, "path": "The lowest found. A lower one may exist.", "stages": [{"saddle_between": "the reactants' complex and the products' complex, by descents on the potential, whose saddle is like this one", "imaginary_mode_cm-1": "1741i", "enthalpy_over_the_free_reactants_at_298_K_kJ_mol": {"ωB97M-V": 40.8, "PW6B95-D3(BJ)": 30.8, "PBE0-D3(BJ)": 25.0, "r²SCAN-D4": 20.0, "range": "20.8 kJ/mol, 71% of their mean size", "signs": "agree"}, "of_which_zero_point_kJ_mol": -2.0, "entropy_at_298_K_J_mol_K": -139.0, "parting": ["C–H 1.30 Å, order 0.55"], "forming": ["C–H 1.39 Å, order 0.50"], "charge_on_the_first_reactants_atoms_e": -0.02, "spin_on_them": 0.47, "structure_Å": "Ni 0.00 0.00 0.00; C -2.52 0.01 1.81; H -3.10 -0.83 1.36; H -1.98 -0.40 2.68; H -3.25 0.75 2.20; N -1.58 0.60 0.90; C -1.96 1.16 -0.25; C -3.37 1.36 -0.67; H -3.69 0.23 -1.22; H -3.51 2.10 -1.47; H -4.08 1.48 0.15; N -0.90 1.34 -1.03; C -1.01 1.62 -2.44; H -1.52 0.82 -3.01; H -1.56 2.57 -2.62; H -0.01 1.75 -2.87; C 2.52 -0.06 -1.84; H 3.24 -0.82 -2.19; H 1.98 0.31 -2.72; H 3.10 0.78 -1.42; N 1.58 -0.62 -0.90; C 1.95 -1.22 0.22; C 3.36 -1.60 0.56; H 3.40 -2.37 1.34; H 3.90 -0.71 0.93; H 3.89 -1.97 -0.33; N 0.90 -1.36 1.02; C 1.00 -1.72 2.41; H 1.53 -2.68 2.55; H -0.01 -1.84 2.83; H 1.53 -0.96 3.02; C -3.90 -1.03 -1.78; H -2.93 -1.53 -1.61; H -4.13 -0.84 -2.83; H -4.73 -1.46 -1.20"}]}], "rates": {"°C": [100, 200, 300, 400], "log10_rate_constant_cm3_per_molecule_and_s": {"ωB97M-V": [-18.5, -17.5, -16.8, -16.2], "PW6B95-D3(BJ)": [-17.1, -16.4, -15.9, -15.4], "PBE0-D3(BJ)": [-16.4, -15.8, -15.4, -15.0], "r²SCAN-D4": [-15.7, -15.3, -14.9, -14.6], "range": [2.8, 2.2, 1.9, 1.6]}, "ωB97M-V_log10_chance_per_collision": [-9.2, -8.3, -7.6, -7.1], "ωB97M-V_limited_at_300_°C_by": "a saddle", "ωB97M-V_tunnelling_factor_at_the_highest_saddle": [9.6, 3.7, 2.4, 1.9]}, "run_times": ["search over shapes, conformers and spins, with the learned potential OrbMol-v2, 2 runs (30 to 31 atoms): 180 to 342 s each on 16 vCPUs (AMD EPYC).", "ωB97X-D3(BJ) relaxations and vibrations, and single points in four functionals, in PySCF, 2 runs (30 to 31 atoms): 16,177 to 19,598 s each on 16 vCPUs (AMD EPYC).", "search over shapes, conformers and spins, with the learned potential OrbMol-v2, 2 runs (4 to 5 atoms): 9 to 13 s each on 4 vCPUs (AMD EPYC, Intel Xeon).", "ωB97X-D3(BJ) relaxations and vibrations, and single points in four functionals, in PySCF, 2 runs (4 to 5 atoms): 15 to 17 s each on 4 vCPUs (AMD EPYC).", "search for a reaction's path, with the learned potential OrbMol-v2, 2 runs (35 atoms): 1,490 to 1,798 s each on 16 vCPUs (AMD EPYC).", "ωB97X-D3(BJ) saddle search and vibrations, and single points in four functionals, in PySCF (35 atoms): 29,470 s on 16 vCPUs (AMD EPYC)."]}